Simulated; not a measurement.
{"material": "P6₃/mmc Er(0001) on P2/c InTaO₄(010)", "family": "metals on semiconductors and insulators", "design": {"substrate": "InTaO4", "film": "Er", "fit": 1}, "method": "One abrupt interface between two stoichiometric slabs in vacuum, at 0 K, with the film strained to the substrate. Indices are on the axes of each space group's standard setting. Each crystal was relaxed beforehand in r²SCAN+rVV10 in VASP. The learned potential PET-MAD ranked its faces and endings, and with D3 chose the arrangement, and but for magnetic metals and some other magnets set the film's thinning and inner displacements and each slab's far face, which DFT holds as they are. r²SCAN+rVV10 in our DFT code (PAW, 480 eV, dipole correction) relaxed up to 6 Å on each side of the interface, and the same atoms of each slab alone, for up to three pairs of endings. The values are those of the pair with the highest work of separation less the cost of its two cuts, which is the potential's less what the bare slabs gain in DFT. Band edges are those of the unstrained bulk crystals in HSE06, plus any spin–orbit shift from r²SCAN in VASP, lined up by the atoms' potentials in each slab's middle, and followed to the interface along any field there.", "check_against_measurements": {"summary": "The barriers were compared with published measurements on 249 pairs, whatever face was measured and with a pair's two barriers related by its measured gap, and were 0.45 eV off for electrons and 0.53 for holes (root mean square), with the largest misses on wide gaps. Their differences between two substrates under one metal beat predicting none, though for electrons only narrowly without the gaps of over 5 eV, but those between two metals on one substrate didn't: they were 0.44 eV off against 0.38, though 70% of those measured at 0.2 eV or more had the right sign. The works were compared with those of 62 pairs, mostly from liquid drops on ceramics or glass and then raised by 28% (the median by which the solid metals' calculated surface energies exceed their liquids' measured surface tensions), and were 0.76 J/m² too high on average, most of all on nitrides, SiC and diamond, and their differences were worse than predicting none (1.04 against 0.54 J/m²). The dipole is unchecked. Where two metals' barriers were calculated to differ by 0.65 eV or more, the measured difference was typically a third of that, so a ranking of metals is the calculation's, and may not hold in real contacts. The 25 electron barriers that were calculated at 0.6 eV or less, with 1.5 eV or more for holes, were 0.5 eV too low on average. About a fifth of the library was added after this comparison: most of its magnets, ordered alloys and semimetals, every crystal of over 24 atoms, and those with Pr, Nd or a noble gas. Eleven electron barriers with those metals, seven of them Cr's, were then 0.77 eV off, or 0.43 without Cr on BN, which was 2.2 eV too low. Three more were stopped unfinished.", "properties": {"electron barrier": {"bar": "missed, with an error in a change of substrate of 0.63 eV, against a bar of 0.40 and 1.31 for predicting no change", "least_change_taken_as_resolved": "0.65 eV"}, "hole barrier": {"bar": "missed, with an error in a change of substrate of 0.80 eV, against a bar of 0.40 and 1.71 for predicting no change", "least_change_taken_as_resolved": "0.8 eV"}}, "failed": {"a barrier's change between two metals on one substrate": "an error of 0.44 eV, against a bar of 0.40 and 0.38 for predicting no change", "work of separation": "an error in a change of 1.04 J/m², against a bar of 0.45 and 0.54 for predicting no change"}}, "known_limit": "Against measurements of liquid metals on crystals with a gap, this method's works of separation did worse than predicting no change. They are those of ideal, clean faces, and can be many times the measured ones, above all on diamond, SiC and nitrides. Where our DFT code holds a lanthanide's 4f shell in the core, it uses pslibrary's PAW files with an added f projector. That projector was set by agreement with VASP, so a repeat in VASP isn't wholly independent.", "warnings": ["The 4f electrons of Er are held in the core, as for a trivalent atom, by pslibrary's PAW files with an added f projector that was set by agreement with VASP.", "Nothing tests how far the two crystals would react in time, or whether this interface could be grown. Other faces, endings or oxygen contents can give very different values."], "caution": "Some of these results are doubtful; see the notes after them.", "substrate": {"formula": "InTaO4", "space_group": "P2/c", "lattice_lengths_A": [4.837, 5.782, 5.162], "face": "(010)", "cells_in_the_ending": 1, "outer_planes_before_relaxing": "O₂, In at 0.3 Å, Ta at 1.2 Å, O₂ at 1.6 Å", "on_the_relaxed_bare_face": "each element's outermost atom lies at a depth of 0.0 Å for O, 0.5 Å for In and 1.1 Å for Ta", "hse06_gap_eV": 5.36, "r2scan_rvv10_gap_without_spin_orbit_coupling_eV": 4.31, "spin_orbit_coupling_included": true, "bare_ionisation_energy_eV": 8.05, "bare_electron_affinity_eV": 2.7}, "film": {"formula": "Er", "space_group": "P6_3/mmc", "lattice_lengths_A": [3.568, 3.568, 5.516], "face": "(0001)", "cells_in_the_ending": 1, "outer_planes_before_relaxing": "Er, Er at 2.8 Å", "note": "The lattice lengths are the unstrained crystal's, and the bare levels the strained film's.", "bare_work_function_eV": 3.37}, "fit": "9 cells of Er(0001) on 4 of InTaO₄(010), with [2-1-10] along [001], in 99.9 Å² and 237 atoms; the film is strained by +4.5% and −3.7% in the plane and −0.2% along its normal", "values": {"electron_barrier_eV": 1.01, "hole_barrier_eV": 4.35, "work_of_separation_J_per_m2": 3.18, "shortest_distance_across_A": 2.1, "interface_dipole_eV": -0.33}, "standard_errors": {}, "definitions": {"electron_barrier_eV": "The substrate's conduction edge less the Fermi level.", "hole_barrier_eV": "The Fermi level less the substrate's valence edge.", "work_of_separation_J_per_m2": "The energy to part the interface into two relaxed slabs, with the film still strained.", "shortest_distance_across_A": "The shortest distance between an atom of the substrate and one of the film.", "interface_dipole_eV": "How far joining raises the film's levels against the substrate's, from where a common vacuum level puts them."}, "search": ["the learned potential PET-MAD, with D3's dispersion, relaxed 32 placings, and has a work of separation of 3.00 J/m² for this one", "InTaO₄ ends, before relaxing and in one cell of its face, in O₂, In at 0.3 Å, Ta at 1.2 Å, O₂ at 1.6 Å", "Er ends, before relaxing and in one cell of its face, in Er, Er at 2.8 Å", "the potential has no spin, and was given Y in place of Er"], "other_endings": [], "bonding": "shortest distance across 2.10 Å (Er–O, the film's atom first); contacts within 1.17 times their covalent radii and 0.7 Å of both atoms' shortest: Er–O 15.0 per nm² at 2.10–2.56 Å, Er–In 2.0 per nm² at 2.91–2.97 Å", "structure": {"cell_A": [[0.239, 10.321, 0.0], [-9.555, 5.161, 0.0], [0.0, 0.0, 50.4]], "symbols": "O O In Ta O O O O Ta In O O O O In Ta O O O O Ta In O O O O In Ta O O O O Ta In O O O O In Ta O O O O Ta In O O O O In Ta O O O O Ta In O O O O In Ta O O O O Ta In O O O O In Ta O O O O Ta In O O O O In Ta O O O O Ta In O O O O In Ta O O O O Ta In O O O O In Ta O O O O Ta In O O O O In Ta O O O O Ta In O O O O In Ta O O O O Ta In O O O O In Ta O O O O Ta In O O O O In Ta O O O O Ta In O O O O In Ta O O O O Ta In O O O O In Ta O O O O Ta In O O Er Er Er Er Er Er Er Er Er Er Er Er Er Er Er Er Er Er Er Er Er Er Er Er Er Er Er Er Er Er Er Er Er Er Er Er Er Er Er Er Er Er Er Er Er", "substrate_atoms": 192, "positions_from_the_learned_potential_A": [[-3.41, 7.44, 7.64], [-1.13, 5.47, 7.64], [-4.63, 9.04, 8.18], [-2.27, 6.45, 8.76], [-3.24, 10.05, 9.28], [-1.18, 8.01, 9.28], [-1.25, 5.47, 10.43], [-3.29, 7.44, 10.43], [-2.21, 9.03, 10.87], [-4.69, 6.45, 11.68], [-0.97, 8.25, 12.05], [-3.45, 9.81, 12.05], [-3.51, 7.23, 13.41], [-1.03, 5.67, 13.41], [-4.63, 9.03, 13.75], [-2.27, 6.45, 14.61], [-3.23, 10.0, 15.02], [-1.19, 8.07, 15.02], [-1.25, 5.49, 16.2], [-3.29, 7.42, 16.2], [-2.21, 9.03, 16.61], [-4.69, 6.45, 17.47], [-0.97, 8.25, 17.81], [-3.45, 9.81, 17.81], [-3.51, 7.23, 19.19], [-1.03, 5.67, 19.19], [-4.63, 9.03, 19.53], [-2.27, 6.45, 20.39], [-3.23, 10.0, 20.8], [-1.19, 8.07, 20.8], [-1.25, 5.49, 21.98], [-3.29, 7.42, 21.98], [-2.21, 9.03, 22.4], [-4.69, 6.45, 23.25], [-0.97, 8.25, 23.6], [-3.45, 9.81, 23.6], [-3.53, 7.2, 25.0], [-1.07, 5.65, 24.95], [-4.64, 9.04, 25.23], [-2.31, 6.38, 26.16], [-3.3, 10.04, 26.57], [-1.17, 8.0, 26.57], [-1.15, 5.37, 27.66], [-3.27, 7.34, 27.76], [-2.27, 9.01, 28.02], [-4.74, 6.33, 29.03], [-1.06, 8.44, 29.36], [-3.39, 9.71, 29.38], [-3.53, 2.28, 7.64], [-1.01, 10.63, 7.64], [-4.75, 3.88, 8.18], [-2.39, 1.29, 8.76], [-3.36, 4.89, 9.28], [-1.3, 2.85, 9.28], [-1.13, 10.63, 10.43], [-3.41, 2.28, 10.43], [-2.33, 3.87, 10.87], [-4.57, 11.61, 11.68], [-1.09, 3.09, 12.05], [-3.57, 4.65, 12.05], [-3.63, 2.07, 13.41], [-0.91, 10.83, 13.41], [-4.75, 3.87, 13.75], [-2.15, 11.61, 14.61], [-3.35, 4.84, 15.02], [-1.31, 2.91, 15.02], [-1.13, 10.65, 16.2], [-3.41, 2.25, 16.2], [-2.33, 3.87, 16.61], [-4.57, 11.61, 17.47], [-1.09, 3.09, 17.81], [-3.57, 4.65, 17.81], [-3.63, 2.07, 19.19], [-0.91, 10.83, 19.19], [-4.75, 3.87, 19.53], [-2.15, 11.61, 20.39], [-3.35, 4.84, 20.8], [-1.31, 2.91, 20.8], [-1.13, 10.65, 21.98], [-3.41, 2.25, 21.98], [-2.33, 3.87, 22.4], [-4.57, 11.61, 23.25], [-1.09, 3.09, 23.6], [-3.57, 4.65, 23.6], [-3.62, 2.08, 25.02], [-0.93, 10.82, 24.97], [-4.73, 3.87, 25.3], [-2.35, 1.3, 26.17], [-3.36, 4.78, 26.74], [-1.22, 2.89, 26.6], [-1.15, 10.63, 27.7], [-3.32, 2.31, 27.85], [-2.09, 3.77, 28.21], [-4.57, 11.54, 28.93], [-0.97, 2.8, 29.5], [-2.66, 4.7, 29.93], [-8.25, 7.44, 7.64], [-5.97, 5.47, 7.64], [0.09, 3.88, 8.18], [-7.11, 6.45, 8.76], [-8.08, 10.05, 9.28], [-6.01, 8.01, 9.28], [-6.09, 5.47, 10.43], [-8.13, 7.44, 10.43], [-7.05, 9.03, 10.87], [0.03, 1.29, 11.68], [-5.81, 8.25, 12.05], [-8.28, 9.81, 12.05], [-8.34, 7.23, 13.41], [-5.87, 5.67, 13.41], [0.09, 3.87, 13.75], [-7.11, 6.45, 14.61], [-8.06, 10.0, 15.02], [-6.03, 8.07, 15.02], [-6.09, 5.49, 16.2], [-8.12, 7.42, 16.2], [-7.05, 9.03, 16.61], [0.03, 1.29, 17.47], [-5.81, 8.25, 17.81], [-8.28, 9.81, 17.81], [-8.34, 7.23, 19.19], [-5.87, 5.67, 19.19], [0.09, 3.87, 19.53], [-7.11, 6.45, 20.39], [-8.06, 10.0, 20.8], [-6.03, 8.07, 20.8], [-6.09, 5.49, 21.98], [-8.12, 7.42, 21.98], [-7.05, 9.03, 22.4], [0.03, 1.29, 23.25], [-5.81, 8.25, 23.6], [-8.28, 9.81, 23.6], [-8.37, 7.21, 24.96], [-5.87, 5.65, 24.97], [-9.45, 9.04, 25.24], [-7.1, 6.44, 26.13], [-8.13, 10.06, 26.6], [-6.05, 8.09, 26.52], [-6.17, 5.51, 27.72], [-8.19, 7.5, 27.68], [-7.08, 9.02, 28.06], [-9.16, 5.96, 28.82], [-5.81, 8.26, 29.22], [-7.89, 9.65, 29.79], [-8.13, 12.6, 7.64], [-5.85, 10.63, 7.64], [0.21, 9.04, 8.18], [-6.99, 11.61, 8.76], [-8.2, 4.89, 9.28], [-5.89, 13.17, 9.28], [-5.97, 10.63, 10.43], [-8.01, 12.6, 10.43], [-6.93, 14.19, 10.87], [0.15, 6.45, 11.68], [-5.69, 13.41, 12.05], [-8.4, 4.65, 12.05], [-8.22, 12.39, 13.41], [-5.75, 10.83, 13.41], [0.21, 9.03, 13.75], [-6.99, 11.61, 14.61], [-8.18, 4.84, 15.02], [-5.91, 13.23, 15.02], [-5.97, 10.65, 16.2], [-8.0, 12.58, 16.2], [-6.93, 14.19, 16.61], [0.15, 6.45, 17.47], [-5.69, 13.41, 17.81], [-8.4, 4.65, 17.81], [-8.22, 12.39, 19.19], [-5.75, 10.83, 19.19], [0.21, 9.03, 19.53], [-6.99, 11.61, 20.39], [-8.18, 4.84, 20.8], [-5.91, 13.23, 20.8], [-5.97, 10.65, 21.98], [-8.0, 12.58, 21.98], [-6.93, 14.19, 22.4], [0.15, 6.45, 23.25], [-5.69, 13.41, 23.6], [-8.4, 4.65, 23.6], [-8.21, 12.4, 24.95], [-5.75, 10.86, 24.98], [-9.34, 14.18, 25.27], [-6.99, 11.64, 26.14], [-8.23, 4.83, 26.64], [-5.85, 13.24, 26.7], [-6.01, 10.65, 27.71], [-8.0, 12.62, 27.69], [-6.89, 14.14, 28.26], [0.07, 6.61, 28.89], [-5.68, 3.66, 29.59], [-7.83, 13.63, 30.09], [-0.43, 8.33, 42.76], [-1.56, 10.1, 40.0], [-0.45, 8.35, 37.12], [-1.54, 10.06, 34.28], [-0.22, 8.4, 31.36], [-0.59, 1.45, 42.76], [-1.72, 3.22, 40.0], [-0.61, 1.47, 37.12], [-1.79, 3.27, 34.14], [-0.75, 1.48, 31.56], [-0.51, 4.89, 42.76], [-1.64, 6.66, 40.0], [-0.53, 4.91, 37.12], [-1.51, 6.62, 34.31], [-0.41, 4.53, 30.99], [-6.8, 11.77, 42.76], [-7.93, 13.54, 40.0], [-6.82, 11.79, 37.12], [-7.86, 13.53, 34.29], [-6.99, 11.72, 30.92], [-6.96, 4.89, 42.76], [-8.09, 6.66, 40.0], [-6.98, 4.91, 37.12], [-8.12, 6.67, 34.2], [-6.93, 4.87, 31.3], [-6.88, 8.33, 42.76], [-8.01, 10.1, 40.0], [-6.9, 8.35, 37.12], [-7.96, 10.09, 34.15], [-6.68, 8.27, 31.24], [-3.62, 10.05, 42.76], [-4.75, 11.82, 40.0], [-3.64, 10.07, 37.12], [-4.79, 11.84, 34.14], [-3.61, 10.01, 31.49], [-3.78, 3.17, 42.76], [-4.91, 4.94, 40.0], [-3.8, 3.19, 37.12], [-4.89, 4.93, 34.21], [-3.99, 3.26, 31.09], [-3.7, 6.61, 42.76], [-4.83, 8.38, 40.0], [-3.72, 6.63, 37.12], [-4.78, 8.33, 34.27], [-3.27, 6.39, 31.63]], "relaxed_positions_A": [[-3.41, 7.44, 7.64], [-1.13, 5.47, 7.64], [-4.63, 9.04, 8.18], [-2.27, 6.45, 8.76], [-3.24, 10.05, 9.28], [-1.18, 8.01, 9.28], [-1.25, 5.47, 10.43], [-3.29, 7.44, 10.43], [-2.21, 9.03, 10.87], [-4.69, 6.45, 11.68], [-0.97, 8.25, 12.05], [-3.45, 9.81, 12.05], [-3.51, 7.23, 13.41], [-1.03, 5.67, 13.41], [-4.63, 9.03, 13.75], [-2.27, 6.45, 14.61], [-3.23, 10.0, 15.02], [-1.19, 8.07, 15.02], [-1.25, 5.49, 16.2], [-3.29, 7.42, 16.2], [-2.21, 9.03, 16.61], [-4.69, 6.45, 17.47], [-0.97, 8.25, 17.81], [-3.45, 9.81, 17.81], [-3.51, 7.23, 19.19], [-1.03, 5.67, 19.19], [-4.63, 9.03, 19.53], [-2.27, 6.45, 20.39], [-3.23, 10.0, 20.8], [-1.19, 8.07, 20.8], [-1.25, 5.49, 21.98], [-3.29, 7.42, 21.98], [-2.21, 9.03, 22.4], [-4.69, 6.45, 23.25], [-0.97, 8.25, 23.6], [-3.45, 9.81, 23.6], [-3.51, 7.21, 25.0], [-1.08, 5.64, 24.96], [-4.67, 9.03, 25.3], [-2.29, 6.4, 26.2], [-3.26, 10.03, 26.54], [-1.14, 7.99, 26.61], [-1.16, 5.39, 27.72], [-3.27, 7.41, 27.76], [-2.26, 9.07, 28.06], [-4.86, 6.53, 29.02], [-1.04, 8.51, 29.39], [-3.38, 9.89, 29.34], [-3.53, 2.28, 7.64], [-1.01, 10.63, 7.64], [-4.75, 3.88, 8.18], [-2.39, 1.29, 8.76], [-3.36, 4.89, 9.28], [-1.3, 2.85, 9.28], [-1.13, 10.63, 10.43], [-3.41, 2.28, 10.43], [-2.33, 3.87, 10.87], [-4.57, 11.61, 11.68], [-1.09, 3.09, 12.05], [-3.57, 4.65, 12.05], [-3.63, 2.07, 13.41], [-0.91, 10.83, 13.41], [-4.75, 3.87, 13.75], [-2.15, 11.61, 14.61], [-3.35, 4.84, 15.02], [-1.31, 2.91, 15.02], [-1.13, 10.65, 16.2], [-3.41, 2.25, 16.2], [-2.33, 3.87, 16.61], [-4.57, 11.61, 17.47], [-1.09, 3.09, 17.81], [-3.57, 4.65, 17.81], [-3.63, 2.07, 19.19], [-0.91, 10.83, 19.19], [-4.75, 3.87, 19.53], [-2.15, 11.61, 20.39], [-3.35, 4.84, 20.8], [-1.31, 2.91, 20.8], [-1.13, 10.65, 21.98], [-3.41, 2.25, 21.98], [-2.33, 3.87, 22.4], [-4.57, 11.61, 23.25], [-1.09, 3.09, 23.6], [-3.57, 4.65, 23.6], [-3.61, 2.1, 25.01], [-0.94, 10.84, 24.95], [-4.72, 3.9, 25.34], [-2.35, 1.31, 26.19], [-3.36, 4.81, 26.74], [-1.24, 2.89, 26.65], [-1.09, 10.62, 27.67], [-3.38, 2.32, 27.9], [-2.17, 3.79, 28.23], [-4.82, 11.57, 28.97], [-1.19, 2.85, 29.66], [-2.78, 4.79, 29.9], [-8.25, 7.44, 7.64], [-5.97, 5.47, 7.64], [0.09, 3.88, 8.18], [-7.11, 6.45, 8.76], [-8.08, 10.05, 9.28], [-6.01, 8.01, 9.28], [-6.09, 5.47, 10.43], [-8.13, 7.44, 10.43], [-7.05, 9.03, 10.87], [0.03, 1.29, 11.68], [-5.81, 8.25, 12.05], [-8.28, 9.81, 12.05], [-8.34, 7.23, 13.41], [-5.87, 5.67, 13.41], [0.09, 3.87, 13.75], [-7.11, 6.45, 14.61], [-8.06, 10.0, 15.02], [-6.03, 8.07, 15.02], [-6.09, 5.49, 16.2], [-8.12, 7.42, 16.2], [-7.05, 9.03, 16.61], [0.03, 1.29, 17.47], [-5.81, 8.25, 17.81], [-8.28, 9.81, 17.81], [-8.34, 7.23, 19.19], [-5.87, 5.67, 19.19], [0.09, 3.87, 19.53], [-7.11, 6.45, 20.39], [-8.06, 10.0, 20.8], [-6.03, 8.07, 20.8], [-6.09, 5.49, 21.98], [-8.12, 7.42, 21.98], [-7.05, 9.03, 22.4], [0.03, 1.29, 23.25], [-5.81, 8.25, 23.6], [-8.28, 9.81, 23.6], [-8.35, 7.22, 24.95], [-5.86, 5.64, 24.91], [-9.47, 9.03, 25.28], [-7.13, 6.34, 26.13], [-8.17, 10.06, 26.6], [-6.04, 8.0, 26.56], [-6.06, 5.39, 27.67], [-8.13, 7.35, 27.68], [-7.15, 8.99, 28.01], [-9.03, 5.74, 28.87], [-5.82, 8.52, 29.28], [-8.18, 9.39, 29.64], [-8.13, 12.6, 7.64], [-5.85, 10.63, 7.64], [0.21, 9.04, 8.18], [-6.99, 11.61, 8.76], [-8.2, 4.89, 9.28], [-5.89, 13.17, 9.28], [-5.97, 10.63, 10.43], [-8.01, 12.6, 10.43], [-6.93, 14.19, 10.87], [0.15, 6.45, 11.68], [-5.69, 13.41, 12.05], [-8.4, 4.65, 12.05], [-8.22, 12.39, 13.41], [-5.75, 10.83, 13.41], [0.21, 9.03, 13.75], [-6.99, 11.61, 14.61], [-8.18, 4.84, 15.02], [-5.91, 13.23, 15.02], [-5.97, 10.65, 16.2], [-8.0, 12.58, 16.2], [-6.93, 14.19, 16.61], [0.15, 6.45, 17.47], [-5.69, 13.41, 17.81], [-8.4, 4.65, 17.81], [-8.22, 12.39, 19.19], [-5.75, 10.83, 19.19], [0.21, 9.03, 19.53], [-6.99, 11.61, 20.39], [-8.18, 4.84, 20.8], [-5.91, 13.23, 20.8], [-5.97, 10.65, 21.98], [-8.0, 12.58, 21.98], [-6.93, 14.19, 22.4], [0.15, 6.45, 23.25], [-5.69, 13.41, 23.6], [-8.4, 4.65, 23.6], [-8.25, 12.38, 24.94], [-5.77, 10.84, 24.91], [-9.35, 14.18, 25.31], [-6.96, 11.66, 26.13], [-8.23, 4.81, 26.6], [-5.87, 13.23, 26.58], [-5.98, 10.55, 27.55], [-7.89, 12.6, 27.76], [-6.64, 14.01, 28.41], [0.15, 6.64, 28.92], [-5.63, 4.05, 29.89], [-7.7, 13.56, 30.28], [-0.46, 8.4, 42.52], [-1.59, 10.17, 39.76], [-0.48, 8.42, 36.88], [-1.57, 10.13, 34.15], [-0.2, 8.42, 31.35], [-0.62, 1.52, 42.52], [-1.75, 3.29, 39.76], [-0.64, 1.54, 36.88], [-1.85, 3.39, 34.07], [-0.83, 1.53, 31.45], [-0.54, 4.96, 42.52], [-1.67, 6.73, 39.76], [-0.56, 4.98, 36.88], [-1.51, 6.73, 34.16], [-0.43, 4.6, 30.91], [-6.83, 11.84, 42.52], [-7.96, 13.61, 39.76], [-6.85, 11.86, 36.88], [-7.91, 13.63, 34.29], [-6.83, 11.91, 31.41], [-6.99, 4.96, 42.52], [-8.12, 6.73, 39.76], [-7.01, 4.98, 36.88], [-8.2, 6.76, 34.07], [-7.02, 5.03, 31.32], [-6.91, 8.4, 42.52], [-8.04, 10.17, 39.76], [-6.93, 8.42, 36.88], [-8.05, 10.16, 34.08], [-6.8, 8.46, 31.18], [-3.64, 10.12, 42.52], [-4.77, 11.89, 39.76], [-3.66, 10.14, 36.88], [-4.75, 11.87, 34.09], [-3.61, 9.92, 31.43], [-3.8, 3.24, 42.52], [-4.93, 5.01, 39.76], [-3.82, 3.26, 36.88], [-5.0, 4.94, 34.13], [-3.97, 3.27, 31.05], [-3.72, 6.68, 42.52], [-4.85, 8.45, 39.76], [-3.74, 6.7, 36.88], [-4.86, 8.35, 34.16], [-3.35, 6.35, 31.57]], "largest_force_eV_per_A": 0.029}, "notes_on_the_results": {"warnings": ["The joined cell has rearranged, moving an atom of O in InTaO₄ by 1.7 Å, and another search could end elsewhere.", "The crystals have begun to react or mix, and the values include that. These atoms have lost at least half of their shortest bonds to their own crystal, and are bonded to the other: 5 O of InTaO₄ (from In to Er)."]}, "run_times": ["structure search with the learned potential PET-MAD and D3 (237 atoms): 638 s on 16 vCPUs (AMD EPYC).", "r²SCAN+rVV10 potentials and edges of a bulk crystal in our DFT code (12 atoms): 5 s on 16 vCPUs (AMD EPYC).", "HSE06 band edges of a bulk crystal in our DFT code (12 atoms): 8 s on 16 vCPUs (AMD EPYC).", "r²SCAN+rVV10 relaxation of a slab in our DFT code, 3 runs (45 to 237 atoms): 118 to 2,589 s each on 16 vCPUs (AMD EPYC, Intel Xeon).", "r²SCAN+rVV10 single point of a slab in our DFT code, 2 runs (192 to 237 atoms): 154 to 442 s each on 60 vCPUs (Intel Xeon).", "r²SCAN+rVV10 single point of a slab in our DFT code (45 atoms): 84 s on 16 vCPUs (AMD EPYC)."]}